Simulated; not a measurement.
{"material": "P6₃/mmc BN(0001) on R-3m RbLaO₂(0001)", "family": "junctions of semiconductors and insulators", "design": {"substrate": "RbLaO2", "film": "BN", "fit": 1}, "method": "One abrupt interface between two stoichiometric slabs in vacuum, at 0 K, with the film strained to the substrate. Each crystal was relaxed beforehand in r²SCAN+rVV10 in VASP. The learned potential PET-MAD ranked its faces and endings, and with D3 chose the arrangement, and but for a ferromagnet set the film's thinning and inner displacements and each slab's far face, which DFT holds as they are. r²SCAN+rVV10 in our DFT code (PAW, 480 eV, dipole correction) relaxed up to 6 Å on each side of the interface, and the same atoms of each slab alone, for up to three pairs of endings. The values are those of the pair with the highest work of separation less what its two cuts cost in the potential. Band edges are those of the unstrained bulk crystals in HSE06, plus any spin–orbit shift from r²SCAN in VASP, lined up by the atoms' potentials in each slab's middle, and followed to the interface along any field there.", "check_against_measurements": {"summary": "The valence offsets were compared with published measurements on 103 pairs, whatever face was measured, and the conduction offsets on 40, many of them derived from measured gaps. They were 0.91 and 0.93 eV off (root mean square). Half of the valence offsets were within 0.38 eV, but 19 missed by over 1 eV, and the worst by 3.9 eV. Sorted afterwards, those with a face that is said to be made neutral by a partly filled plane, or with a warning of a field, did no better than predicting no change, and those with a gap of over 6 eV were about 1.2 eV off. The work and the dipole are unchecked. About a fifth of the library was added after this comparison: most of its magnets, ordered alloys and semimetals, every crystal of over 24 atoms, and those with Pr, Nd or a noble gas.", "properties": {"valence offset": {"bar": "missed, with a mean error in a change of 0.92 eV, against a bar of 0.35 and 1.76 for predicting no change", "least_change_taken_as_resolved": "0.95 eV"}, "conduction offset": {"bar": "missed, with a mean error in a change of 0.70 eV, against a bar of 0.35 and 1.42 for predicting no change", "least_change_taken_as_resolved": "0.95 eV"}}}, "known_limit": "Our DFT code often warns that a k-mesh, which is shifted off Γ, lacks the crystal's symmetry. For 107 bulk crystals with that warning, the HSE06 gaps were within 0.1 eV of VASP's. Its effect on the slabs is untested.", "warnings": ["Nothing tests whether the two crystals would react, or whether this interface could be grown. Other faces, endings or oxygen contents can give very different values."], "caution": "Some of these results are doubtful; see the notes after them.", "substrate": {"formula": "RbLaO2", "space_group": "R-3m", "lattice_lengths_A": [3.722, 3.722, 19.47], "face": "(0001)", "cells_in_the_ending": 2, "outer_planes_before_relaxing": "Rb, O₂ at 2.1 Å", "hse06_gap_eV": 4.75, "spin_orbit_coupling_included": true, "bare_ionisation_energy_eV": 2.48, "bare_electron_affinity_eV": -2.27}, "film": {"formula": "BN", "space_group": "P6_3/mmc", "lattice_lengths_A": [2.502, 2.502, 6.471], "face": "(0001)", "cells_in_the_ending": 1, "outer_planes_before_relaxing": "BN, BN at 3.2 Å", "hse06_gap_eV": 5.52, "spin_orbit_coupling_included": false, "bare_ionisation_energy_eV": 6.49, "bare_electron_affinity_eV": 0.97}, "fit": "9 cells of BN(0001) on 4 of RbLaO₂(0001), with [1-210] along [1-210], in 48.0 Å² and 156 atoms; the film is strained by −0.8% and −0.8% in the plane and −0.3% along its normal", "values": {"valence_offset_eV": -4.03, "conduction_offset_eV": -3.26, "work_of_separation_J_per_m2": 0.19, "shortest_distance_across_A": 3.35, "interface_dipole_eV": -0.02, "alignment": "staggered (type II), with the lower conduction edge in BN and the higher valence edge in RbLaO₂"}, "standard_errors": {}, "definitions": {"valence_offset_eV": "The film's valence edge less the substrate's.", "conduction_offset_eV": "The film's conduction edge less the substrate's.", "work_of_separation_J_per_m2": "The energy to part the interface into two relaxed slabs, with the film still strained.", "shortest_distance_across_A": "The shortest distance between an atom of the substrate and one of the film.", "interface_dipole_eV": "How far joining raises the film's levels against the substrate's, from where a common vacuum level puts them."}, "search": ["the learned potential PET-MAD, with D3's dispersion, relaxed 32 placings, and has a work of separation of 0.41 J/m² for this one", "RbLaO₂(0001) is made neutral by a partly filled outer plane, and ends, before relaxing and in 2 cells of its face, in Rb, O₂ at 2.1 Å", "BN ends, before relaxing and in one cell of its face, in BN, BN at 3.2 Å"], "other_endings": [], "bonding": "shortest distance across 3.35 Å (N–Rb, the film's atom first); contacts within 1.17 times their covalent radii and 0.7 Å of both atoms' shortest: N–Rb 4.2 per nm² at 3.35 Å, B–Rb 8.3 per nm² at 3.47–3.53 Å", "structure": {"cell_A": [[-7.445, 0.0, 0.0], [3.722, -6.447, 0.0], [0.0, 0.0, 51.84]], "symbols": "Rb O O La La O O Rb Rb O O La La O O Rb Rb O O La La O O Rb Rb O O La La O O Rb Rb O O La La O O Rb Rb O O La La O O Rb B N B N B N B N B N B N B N B N B N B N B N B N B N B N B N B N B N B N B N B N B N B N B N B N B N B N B N B N B N B N B N B N B N B N B N B N B N B N B N B N B N B N B N B N B N B N B N B N B N B N B N B N B N B N", "substrate_atoms": 48, "positions_from_the_learned_potential_A": [[-2.06, -3.34, 6.6], [-3.67, -4.27, 8.56], [-1.98, -1.14, 8.37], [-0.0, -2.15, 9.49], [-3.74, -2.16, 9.73], [-1.82, -3.2, 10.87], [-0.07, -0.04, 10.79], [-1.86, -1.07, 12.84], [-3.72, -4.3, 12.84], [-3.72, -2.15, 14.89], [0.0, -2.15, 14.89], [-5.58, -3.22, 16.08], [-1.86, -3.22, 16.08], [-1.86, -1.07, 17.28], [-3.72, -4.3, 17.28], [0.0, -2.15, 19.33], [-3.72, -2.15, 19.33], [-1.89, -3.24, 21.24], [-5.52, -3.18, 21.33], [-3.73, -4.3, 22.65], [-1.85, -1.07, 22.41], [-0.06, -2.18, 23.54], [-3.61, -2.08, 23.73], [-1.66, -3.11, 25.56], [-3.92, -0.11, 6.6], [-5.53, -1.04, 8.56], [-0.12, -4.36, 8.37], [1.86, -5.37, 9.49], [-1.88, -5.38, 9.73], [0.04, -6.42, 10.87], [1.79, -3.26, 10.79], [0.0, -4.3, 12.84], [-5.58, -1.07, 12.84], [-1.86, -5.37, 14.89], [1.86, -5.37, 14.89], [-7.44, -0.0, 16.08], [-3.72, -0.0, 16.08], [-0.0, -4.3, 17.28], [-5.58, -1.07, 17.28], [1.86, -5.37, 19.33], [-1.86, -5.37, 19.33], [-3.76, -0.02, 21.24], [-3.66, -6.41, 21.33], [-5.59, -1.08, 22.65], [0.02, -4.29, 22.42], [1.81, -5.41, 23.54], [-1.75, -5.31, 23.73], [0.21, -6.33, 25.56], [0.75, -2.45, 45.24], [-6.69, -1.01, 45.24], [-6.68, -1.02, 41.93], [0.76, -2.46, 41.93], [0.75, -2.46, 38.59], [-6.7, -1.02, 38.59], [-6.7, -1.02, 35.37], [0.75, -2.46, 35.37], [0.75, -2.47, 32.05], [-6.69, -1.04, 32.04], [-6.7, -1.03, 28.74], [0.74, -2.46, 28.75], [-0.49, -4.6, 45.24], [-0.49, -3.16, 45.24], [-0.48, -3.17, 41.93], [-0.48, -4.61, 41.93], [-0.49, -4.61, 38.59], [-0.49, -3.17, 38.59], [-0.49, -3.17, 35.37], [-0.49, -4.61, 35.37], [-0.49, -4.62, 32.05], [-0.49, -3.19, 32.04], [-0.5, -3.17, 28.78], [-0.5, -4.61, 28.77], [-5.45, -0.3, 45.24], [-1.73, -5.31, 45.24], [-1.72, -5.32, 41.93], [-5.44, -0.31, 41.93], [-5.46, -0.31, 38.59], [-1.73, -5.32, 38.59], [-1.73, -5.32, 35.37], [-5.46, -0.31, 35.37], [-5.45, -0.32, 32.05], [-1.73, -5.33, 32.04], [-1.74, -5.33, 28.78], [-5.46, -0.31, 28.76], [-1.73, -2.45, 45.24], [-1.73, -1.01, 45.24], [-1.72, -1.02, 41.93], [-1.72, -2.46, 41.93], [-1.73, -2.46, 38.59], [-1.73, -1.02, 38.59], [-1.73, -1.02, 35.37], [-1.73, -2.46, 35.37], [-1.73, -2.47, 32.05], [-1.73, -1.04, 32.04], [-1.74, -1.02, 28.77], [-1.74, -2.46, 28.77], [-2.97, -4.6, 45.24], [-2.97, -3.16, 45.24], [-2.96, -3.17, 41.93], [-2.96, -4.61, 41.93], [-2.98, -4.61, 38.59], [-2.98, -3.17, 38.59], [-2.98, -3.17, 35.37], [-2.98, -4.61, 35.37], [-2.97, -4.62, 32.05], [-2.97, -3.19, 32.04], [-2.98, -3.18, 28.78], [-2.98, -4.61, 28.76], [-0.49, -0.3, 45.24], [-4.21, -5.31, 45.24], [-4.2, -5.32, 41.93], [-0.48, -0.31, 41.93], [-0.49, -0.31, 38.59], [-4.22, -5.32, 38.59], [-4.22, -5.32, 35.37], [-0.49, -0.31, 35.37], [-0.49, -0.32, 32.05], [-4.21, -5.34, 32.04], [-4.22, -5.33, 28.74], [-0.5, -0.31, 28.73], [-4.21, -2.45, 45.24], [-4.21, -1.01, 45.24], [-4.2, -1.02, 41.93], [-4.2, -2.46, 41.93], [-4.22, -2.46, 38.59], [-4.22, -1.02, 38.59], [-4.22, -1.02, 35.37], [-4.22, -2.46, 35.37], [-4.21, -2.47, 32.05], [-4.21, -1.04, 32.04], [-4.22, -1.03, 28.78], [-4.22, -2.46, 28.76], [1.99, -4.6, 45.24], [-5.45, -3.16, 45.24], [-5.44, -3.17, 41.93], [2.0, -4.61, 41.93], [1.99, -4.61, 38.59], [-5.46, -3.17, 38.59], [-5.46, -3.17, 35.37], [1.99, -4.61, 35.37], [1.99, -4.62, 32.05], [-5.45, -3.19, 32.04], [-5.46, -3.18, 28.75], [1.98, -4.61, 28.75], [-2.97, -0.3, 45.24], [0.75, -5.31, 45.24], [0.76, -5.32, 41.93], [-2.96, -0.31, 41.93], [-2.98, -0.31, 38.59], [0.75, -5.32, 38.59], [0.75, -5.32, 35.37], [-2.98, -0.31, 35.37], [-2.97, -0.32, 32.05], [0.75, -5.33, 32.04], [0.74, -5.32, 28.78], [-2.98, -0.31, 28.77]], "relaxed_positions_A": [[-2.06, -3.34, 6.6], [-3.67, -4.27, 8.56], [-1.98, -1.14, 8.37], [-0.0, -2.15, 9.49], [-3.74, -2.16, 9.73], [-1.82, -3.2, 10.87], [-0.07, -0.04, 10.79], [-1.86, -1.07, 12.84], [-3.72, -4.3, 12.84], [-3.72, -2.15, 14.89], [0.0, -2.15, 14.89], [-5.58, -3.22, 16.08], [-1.86, -3.22, 16.08], [-1.86, -1.07, 17.28], [-3.72, -4.3, 17.28], [0.0, -2.15, 19.33], [-3.72, -2.15, 19.33], [-1.91, -3.25, 21.33], [-5.51, -3.18, 21.42], [-3.73, -4.3, 22.69], [-1.85, -1.07, 22.44], [-0.07, -2.19, 23.64], [-3.59, -2.08, 23.84], [-1.68, -3.12, 25.5], [-3.92, -0.11, 6.6], [-5.53, -1.04, 8.56], [-0.12, -4.36, 8.37], [1.86, -5.37, 9.49], [-1.88, -5.38, 9.73], [0.04, -6.42, 10.87], [1.79, -3.26, 10.79], [0.0, -4.3, 12.84], [-5.58, -1.07, 12.84], [-1.86, -5.37, 14.89], [1.86, -5.37, 14.89], [-7.44, 0.0, 16.08], [-3.72, 0.0, 16.08], [0.0, -4.3, 17.28], [-5.58, -1.07, 17.28], [1.86, -5.37, 19.33], [-1.86, -5.37, 19.33], [-3.77, -0.03, 21.33], [-3.65, -6.41, 21.42], [-5.59, -1.08, 22.7], [0.01, -4.29, 22.44], [1.79, -5.41, 23.63], [-1.73, -5.3, 23.84], [0.18, -6.34, 25.5], [0.76, -2.45, 45.22], [-6.69, -1.02, 45.22], [-6.68, -1.03, 41.91], [0.76, -2.46, 41.91], [0.75, -2.46, 38.57], [-6.69, -1.03, 38.57], [-6.69, -1.03, 35.35], [0.75, -2.46, 35.35], [0.75, -2.47, 32.04], [-6.7, -1.04, 32.04], [-6.7, -1.03, 28.75], [0.74, -2.46, 28.76], [-0.48, -4.6, 45.22], [-0.48, -3.17, 45.22], [-0.48, -3.18, 41.91], [-0.48, -4.61, 41.91], [-0.49, -4.61, 38.57], [-0.49, -3.18, 38.57], [-0.49, -3.18, 35.35], [-0.49, -4.61, 35.35], [-0.49, -4.62, 32.04], [-0.49, -3.19, 32.04], [-0.49, -3.17, 28.77], [-0.5, -4.61, 28.76], [-5.45, -0.3, 45.22], [-1.72, -5.32, 45.22], [-1.72, -5.32, 41.91], [-5.44, -0.31, 41.91], [-5.45, -0.31, 38.57], [-1.73, -5.33, 38.57], [-1.73, -5.33, 35.35], [-5.45, -0.31, 35.35], [-5.46, -0.32, 32.04], [-1.73, -5.34, 32.04], [-1.74, -5.32, 28.76], [-5.46, -0.31, 28.76], [-1.72, -2.45, 45.22], [-1.72, -1.02, 45.22], [-1.72, -1.03, 41.91], [-1.72, -2.46, 41.91], [-1.73, -2.46, 38.57], [-1.73, -1.03, 38.57], [-1.73, -1.03, 35.35], [-1.73, -2.46, 35.35], [-1.73, -2.47, 32.04], [-1.73, -1.04, 32.04], [-1.74, -1.02, 28.78], [-1.74, -2.46, 28.78], [-2.97, -4.6, 45.22], [-2.97, -3.17, 45.22], [-2.96, -3.18, 41.91], [-2.96, -4.61, 41.91], [-2.97, -4.61, 38.57], [-2.97, -3.18, 38.57], [-2.97, -3.18, 35.35], [-2.97, -4.61, 35.35], [-2.97, -4.62, 32.04], [-2.97, -3.19, 32.04], [-2.98, -3.17, 28.78], [-2.98, -4.61, 28.76], [-0.48, -0.3, 45.22], [-4.21, -5.32, 45.22], [-4.2, -5.32, 41.91], [-0.48, -0.31, 41.91], [-0.49, -0.31, 38.57], [-4.21, -5.33, 38.57], [-4.21, -5.33, 35.35], [-0.49, -0.31, 35.35], [-0.49, -0.32, 32.04], [-4.21, -5.34, 32.04], [-4.22, -5.32, 28.75], [-0.5, -0.31, 28.76], [-4.21, -2.45, 45.22], [-4.21, -1.02, 45.22], [-4.2, -1.03, 41.91], [-4.2, -2.46, 41.91], [-4.21, -2.46, 38.57], [-4.21, -1.03, 38.57], [-4.21, -1.03, 35.35], [-4.21, -2.46, 35.35], [-4.21, -2.47, 32.04], [-4.21, -1.04, 32.04], [-4.22, -1.03, 28.78], [-4.22, -2.46, 28.77], [2.0, -4.6, 45.22], [-5.45, -3.17, 45.22], [-5.44, -3.18, 41.91], [2.01, -4.61, 41.91], [1.99, -4.61, 38.57], [-5.45, -3.18, 38.57], [-5.45, -3.18, 35.35], [1.99, -4.61, 35.35], [1.99, -4.62, 32.04], [-5.46, -3.19, 32.04], [-5.46, -3.17, 28.75], [1.98, -4.61, 28.76], [-2.97, -0.3, 45.22], [0.76, -5.32, 45.22], [0.76, -5.32, 41.91], [-2.96, -0.31, 41.91], [-2.97, -0.31, 38.57], [0.75, -5.33, 38.57], [0.75, -5.33, 35.35], [-2.97, -0.31, 35.35], [-2.97, -0.32, 32.04], [0.75, -5.34, 32.04], [0.75, -5.32, 28.77], [-2.98, -0.31, 28.78]], "largest_force_eV_per_A": 0.018}, "notes_on_the_results": {"warnings": ["Alone, the slab of RbLaO₂ has states deep in its gap, as a face that isn't fully reconstructed does. Its bare levels, the dipole and the work may therefore be far from a real surface's."]}, "run_times": ["structure search with the learned potential PET-MAD and D3 (156 atoms): 557 s on 16 vCPUs (AMD EPYC).", "r²SCAN+rVV10 potentials and edges of a bulk crystal in our DFT code, 2 runs (4 atoms): 3 to 8 s each on 16 vCPUs (AMD EPYC).", "HSE06 band edges of a bulk crystal in our DFT code, 2 runs (4 atoms): 4 to 8 s each on 16 vCPUs (AMD EPYC).", "r²SCAN+rVV10 relaxation of a slab in our DFT code, 3 runs (48 to 156 atoms): 80 to 515 s each on 16 vCPUs (AMD EPYC, Intel Xeon).", "r²SCAN+rVV10 single point of a slab in our DFT code, 3 runs (48 to 156 atoms): 29 to 114 s each on 16 vCPUs (AMD EPYC)."]}